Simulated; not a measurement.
{"reaction": "NiClI + HI → NiI2 + HCl", "what": "Protolysis in the gas: the I of HI takes the place of Cl on Ni, and that leaves with its H.", "about": "One reaction of two uncharged molecules in the gas. The first is a precursor for atomic layer or chemical vapour deposition, a fragment of one or the product of its earlier exchanges, and the other a co-reactant, etchant, by-product or radical that it may meet. Such reactions run where doses overlap, and are only analogues of those on a surface. The reaction was listed by rule, so the same pair may react faster in another way, and its molecules may never have been made. Each is taken as a monomer, though some, such as BH3 and many of Al's, dimerise. Formulas show which atoms are joined, and no multiple bonds.", "method": {"program": "PySCF 2.15.1, in Gaussian basis sets with density fitting. Elements beyond Kr have scalar-relativistic core potentials, and lighter ones no relativity.", "search": "The learned potential OrbMol-v2 searched each molecule's shapes, conformers and spins. It sought the path from random guesses with the bonds half made, and by drawing the free molecules together, and followed each saddle down on both sides. Isomers of one complex are taken to interconvert freely.", "structures": "The lowest few forms of each molecule and the lowest path's saddles were relaxed in ωB97X-D3(BJ), in def2-TZVP with def2-SVP on C and H. So were that path's intermediates, and the reactants' complex and the deepest one where the potential binds them by over 34 kJ/mol, in one whole spin. That functional also gave the harmonic vibrations (by finite differences), the dipoles, the Mayer bond orders and the Hirshfeld charges, whose free atoms are spherical, spin-restricted Hartree–Fock ones.", "energies": "Single points on those structures in def2-TZVPD, with no counterpoise correction. ωB97M-V is the main method, and each molecule has the spin that is lowest in it. Open shells are unrestricted, and so is a singlet saddle, pair's complex or molecule with a partly filled d shell, where ωB97X-D3(BJ) finds that lower. Those states were tested for stability only in that functional, from which the others start. The d⁰ molecules of Cr, Ru and Os were tested too, unless a doubt says otherwise, but are taken as open shells only where all four functionals prefer that by 8 kJ/mol or more, since exact exchange favours it. Other singlet molecules are restricted and untested. r²SCAN has no exact exchange, and usually puts barriers too low. Spin–orbit coupling is left out, but for the levels of free O, OH and halogen atoms, which are from separate first-order PBE0 runs in our DFT code.", "CCSD(T)": "On restricted Hartree–Fock orbitals with a frozen core, in def2-TZVPP, plus MP2's change on going to def2-QZVPP. It isn't extrapolated to a complete basis. Transition metals' outer s and p shells, and the d shells of Ga to Br and In to I, are correlated in these valence bases with no counterpoise correction, which overbinds their saddles and complexes (by up to 26 kJ/mol, or 39%, in a few tests in MP2).", "thermal_terms": "Ideal gases at 1 bar, of rigid rotors with unscaled harmonic vibrations, each in one conformer. The entropy of modes under about 100 cm⁻¹ is damped by Grimme's formula. All the methods share these terms.", "rates": "Transition-state theory from the free reactants over each saddle, with Eckart's tunnelling. That is in series with their meeting, as hard spheres 5 Å across, and with the products' parting, by detailed balance with such a meeting (or for a single product, with its falling apart at kT/h). They're forward rates, in the limit of high pressure, with any complex in a steady state. An error of 10 kJ/mol changes one eightfold at 300 °C. The shared entropies' error can be tenfold too, and isn't in the spread."}, "known_errors": ["Against measurements on small molecules, ωB97M-V missed three of our five marks. Its reaction enthalpies are off by 7 kJ/mol on average (8%) in 27 cases with no transition metal, which passed, and by 20 (24%) in 14 with one, which missed. Its 16 rates of abstraction are off threefold on average, which passed. Its 12 other rates are off twentyfold, and their changes between like cases by 106%, which missed. The worst are its only two of transition metals: Ti(NMe2)4 with NH3 is ten million times too slow, for no known reason, and Fe(CO)4 with H2, which changes spin, 20,000 times too fast. Its 20 activation energies are off by 7 kJ/mol (42%), which missed. In that order CCSD(T), which lacks that Ti case, is off by 6%, 16%, elevenfold, eightfold and 21%. Four more cases have no calculated rate. Nearly all the rates are of silanes and germanes, and none is of Mo, W, Ru, Rh or Ir, nor of an exchange between centres, a silylation, an addition to an oxo or a transfer of O.", "In 47 random cases with a rate, most of them small, a separate search from other random starts gave one over ten times higher in 1 (2%), by 300,000 times, and over ten times lower in 2.", "DFT refines only the potential's lowest saddle for a stage, unless that fails. "], "molecules": {"NiClI": {"spin": "triplet", "reacting_bonds": ["Ni–Cl 2.07 Å, order 1.13"], "charges_e": ["Ni +0.34"], "dipole_D": 0.89, "symmetry_number": 1}, "HI": {"spin": "singlet", "reacting_bonds": ["H–I 1.61 Å, order 0.99"], "dipole_D": 0.51, "symmetry_number": 1}, "NiI2": {"spin": "triplet", "reacting_bonds": ["Ni–I 2.38 Å, order 1.29"], "charges_e": ["Ni +0.27"], "dipole_D": 0.0, "symmetry_number": 2}, "HCl": {"spin": "singlet", "reacting_bonds": ["H–Cl 1.28 Å, order 0.99"], "dipole_D": 1.26, "symmetry_number": 1}}, "reaction_enthalpy_at_298_K_kJ_mol": {"ωB97M-V": -16.7, "PW6B95-D3(BJ)": -22.3, "PBE0-D3(BJ)": -23.0, "r²SCAN-D4": -23.8, "CCSD(T)": -21.3, "range": "7.1 kJ/mol, 33% of their mean size", "signs": "agree"}, "of_which_zero_point_kJ_mol": 2.3, "reaction_entropy_at_298_K_J_mol_K": -7.5, "ωB97M-V_reaction_free_energy_at_1_bar_kJ_mol": {"100 °C": -13.8, "200 °C": -12.9, "300 °C": -12.0, "400 °C": -11.1}, "paths": [{"whole_spin": "triplet", "tries": 64, "path": "The lowest found. A lower one may exist.", "stages": [{"no_barrier": "On the potential the free reactants can fall together into the products' complex with no barrier. ωB97X-D3(BJ) single points at 20 places on that approach, from +0 to -78 kJ/mol over those molecules in their lowest spins, show none over 4 kJ/mol, though one between two of them wouldn't show, and that functional and basis tend to bind more than ωB97M-V does."}], "lowest_complexes_found": [{"what": "the products' complex", "enthalpy_over_the_free_reactants_at_298_K_kJ_mol": {"ωB97M-V": -50.0, "PW6B95-D3(BJ)": -51.5, "PBE0-D3(BJ)": -56.3, "r²SCAN-D4": -53.6, "range": "6.3 kJ/mol, 12% of their mean size", "signs": "agree"}, "entropy_at_298_K_J_mol_K": -111.2, "parting": ["Ni–Cl 2.42 Å, order 0.39", "H–I 4.72 Å, order 0.00"], "forming": ["Ni–I 2.42 Å, order 1.20", "H–Cl 1.29 Å, order 0.93"], "charge_on_the_first_reactants_atoms_e": 0.05, "spin_on_them": 1.82}, {"what": "the reactants' complex", "enthalpy_over_the_free_reactants_at_298_K_kJ_mol": {"ωB97M-V": -40.2, "PW6B95-D3(BJ)": -41.1, "PBE0-D3(BJ)": -44.5, "r²SCAN-D4": -42.0, "range": "4.3 kJ/mol, 10% of their mean size", "signs": "agree"}, "entropy_at_298_K_J_mol_K": -112.6, "parting": ["Ni–Cl 2.12 Å, order 1.01", "H–I 1.61 Å, order 0.96"], "forming": ["Ni–I 2.62 Å, order 0.53", "H–Cl 3.26 Å, order 0.00"], "charge_on_the_first_reactants_atoms_e": -0.28, "spin_on_them": 1.9}]}], "rates": {"no_saddle": "The methods enter only by the reaction's free energy, so their agreement says nothing of the rate's error.", "°C": [100, 200, 300, 400], "log10_rate_constant_cm3_per_molecule_and_s": {"hard spheres": [-9.6, -9.6, -9.5, -9.5]}, "ωB97M-V_log10_chance_per_collision": [0.0, 0.0, 0.0, 0.0], "ωB97M-V_limited_at_300_°C_by": "the reactants' meeting, so this is only a ceiling, and the need to line up can make the real rate far lower"}, "run_times": ["search over shapes, conformers and spins, with the learned potential OrbMol-v2, 4 runs (2 to 3 atoms): 7 to 25 s each on 4 vCPUs (AMD EPYC, Intel Xeon).", "ωB97X-D3(BJ) relaxations and vibrations, and single points in four functionals, in PySCF, 2 runs (3 atoms): 854 to 1,220 s each on 16 vCPUs (AMD EPYC).", "ωB97X-D3(BJ) relaxations and vibrations, and single points in four functionals, in PySCF, 2 runs (2 atoms): 8 to 11 s each on 4 vCPUs (AMD EPYC).", "search for a reaction's path, with the learned potential OrbMol-v2 (5 atoms): 75 s on 16 vCPUs (AMD EPYC).", "ωB97X-D3(BJ) single points along a path, in PySCF (5 atoms): 1,820 s on 8 vCPUs (AMD EPYC).", "ωB97X-D3(BJ) relaxation of a complex, its vibrations, and single points in four functionals, in PySCF, 2 runs (5 atoms): 934 to 1,329 s each on 8 vCPUs (AMD EPYC, Intel Xeon).", "CCSD(T) in a triple-zeta basis, and MP2 in that and a quadruple-zeta one, in PySCF, 2 runs (3 atoms): 543 to 1,191 s each on 8 vCPUs (AMD EPYC).", "CCSD(T) in a triple-zeta basis, and MP2 in that and a quadruple-zeta one, in PySCF, 2 runs (2 atoms): 4 to 5 s each on 4 vCPUs (AMD EPYC)."]}